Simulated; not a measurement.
{"material": "I4/mcm CuAl₂(110) on Fm-3m Li₂O(111)", "family": "metals on semiconductors and insulators", "design": {"substrate": "Li2O", "film": "CuAl2", "fit": 1}, "method": "One abrupt interface between two stoichiometric slabs in vacuum, at 0 K, with the film strained to the substrate. Indices are on the axes of each space group's standard setting. Each crystal was relaxed beforehand in r²SCAN+rVV10 in VASP. The learned potential PET-MAD ranked its faces and endings, and with D3 chose the arrangement, and but for magnetic metals and some other magnets set the film's thinning and inner displacements and each slab's far face, which DFT holds as they are. r²SCAN+rVV10 in our DFT code (PAW, 480 eV, dipole correction) relaxed up to 6 Å on each side of the interface, and the same atoms of each slab alone, for up to three pairs of endings. The values are those of the pair with the highest work of separation less the cost of its two cuts, which is the potential's less what the bare slabs gain in DFT. Band edges are those of the unstrained bulk crystals in HSE06, plus any spin–orbit shift from r²SCAN in VASP, lined up by the atoms' potentials in each slab's middle, and followed to the interface along any field there.", "check_against_measurements": {"summary": "The barriers were compared with published measurements on 249 pairs, whatever face was measured and with a pair's two barriers related by its measured gap, and were 0.45 eV off for electrons and 0.53 for holes (root mean square), with the largest misses on wide gaps. Their differences between two substrates under one metal beat predicting none, though for electrons only narrowly without the gaps of over 5 eV, but those between two metals on one substrate didn't: they were 0.44 eV off against 0.38, though 70% of those measured at 0.2 eV or more had the right sign. The works were compared with those of 62 pairs, mostly from liquid drops on ceramics or glass and then raised by 28% (the median by which the solid metals' calculated surface energies exceed their liquids' measured surface tensions), and were 0.76 J/m² too high on average, most of all on nitrides, SiC and diamond, and their differences were worse than predicting none (1.04 against 0.54 J/m²). The dipole is unchecked. Where two metals' barriers were calculated to differ by 0.65 eV or more, the measured difference was typically a third of that, so a ranking of metals is the calculation's, and may not hold in real contacts. The 25 electron barriers that were calculated at 0.6 eV or less, with 1.5 eV or more for holes, were 0.5 eV too low on average. About a fifth of the library was added after this comparison: most of its magnets, ordered alloys and semimetals, every crystal of over 24 atoms, and those with Pr, Nd or a noble gas. Eleven electron barriers with those metals, seven of them Cr's, were then 0.77 eV off, or 0.43 without Cr on BN, which was 2.2 eV too low. Three more were stopped unfinished.", "properties": {"electron barrier": {"bar": "missed, with an error in a change of substrate of 0.63 eV, against a bar of 0.40 and 1.31 for predicting no change", "least_change_taken_as_resolved": "0.65 eV"}, "hole barrier": {"bar": "missed, with an error in a change of substrate of 0.80 eV, against a bar of 0.40 and 1.71 for predicting no change", "least_change_taken_as_resolved": "0.8 eV"}}, "failed": {"a barrier's change between two metals on one substrate": "an error of 0.44 eV, against a bar of 0.40 and 0.38 for predicting no change", "work of separation": "an error in a change of 1.04 J/m², against a bar of 0.45 and 0.54 for predicting no change"}}, "known_limit": "Against measurements of liquid metals on crystals with a gap, this method's works of separation did worse than predicting no change. They are those of ideal, clean faces, and can be many times the measured ones, above all on diamond, SiC and nitrides. Our DFT code often warns that a k-mesh, which is shifted off Γ, lacks the crystal's symmetry. For 107 bulk crystals with that warning, the HSE06 gaps were within 0.1 eV of VASP's. Its effect on the slabs is untested.", "warnings": ["Nothing tests how far the two crystals would react in time, or whether this interface could be grown. Other faces, endings or oxygen contents can give very different values."], "substrate": {"formula": "Li2O", "space_group": "Fm-3m", "lattice_lengths_A": [4.565, 4.565, 4.565], "face": "(111)", "cells_in_the_ending": 1, "outer_planes_before_relaxing": "Li, O at 0.7 Å, Li at 1.3 Å, Li at 2.6 Å", "on_the_relaxed_bare_face": "each element's outermost atom lies at a depth of 0.0 Å for Li and 0.6 Å for O", "hse06_gap_eV": 6.67, "r2scan_rvv10_gap_without_spin_orbit_coupling_eV": 5.72, "spin_orbit_coupling_included": false, "bare_ionisation_energy_eV": 4.97, "bare_electron_affinity_eV": -1.69}, "film": {"formula": "CuAl2", "space_group": "I4/mcm", "lattice_lengths_A": [5.99, 5.99, 4.791], "face": "(110)", "cells_in_the_ending": 1, "outer_planes_before_relaxing": "Al, Cu₂ at 0.8 Å, Al at 1.5 Å, Al₂ at 2.9 Å", "on_the_relaxed_bare_face": "each element's outermost atom lies at a depth of 0.0 Å for Al and 0.5 Å for Cu", "note": "The lattice lengths are the unstrained crystal's, and the bare levels the strained film's.", "bare_work_function_eV": 4.47}, "fit": "4 cells of CuAl₂(110) on 9 of Li₂O(111), with [1-11] along [10-1], in 81.2 Å² and 261 atoms; the film is strained by +1.1% and −1.0% in the plane and +0.1% along its normal", "values": {"electron_barrier_eV": 3.96, "hole_barrier_eV": 2.71, "work_of_separation_J_per_m2": 0.9, "shortest_distance_across_A": 1.81, "interface_dipole_eV": 2.2}, "standard_errors": {}, "definitions": {"electron_barrier_eV": "The substrate's conduction edge less the Fermi level.", "hole_barrier_eV": "The Fermi level less the substrate's valence edge.", "work_of_separation_J_per_m2": "The energy to part the interface into two relaxed slabs, with the film still strained.", "shortest_distance_across_A": "The shortest distance between an atom of the substrate and one of the film.", "interface_dipole_eV": "How far joining raises the film's levels against the substrate's, from where a common vacuum level puts them."}, "search": ["the learned potential PET-MAD, with D3's dispersion, relaxed 32 placings of 2 pairs of endings, and has a work of separation of 1.24 J/m² for this one", "Li₂O ends, before relaxing and in one cell of its face, in Li, O at 0.7 Å, Li at 1.3 Å, Li at 2.6 Å", "CuAl₂ ends, before relaxing and in one cell of its face, in Al, Cu₂ at 0.8 Å, Al at 1.5 Å, Al₂ at 2.9 Å"], "other_endings": ["in the same DFT with CuAl₂ ending in Al₂, Al at 1.3 Å, Cu₂ at 2.1 Å, Al at 2.9 Å, which ranks 0.35 J/m² behind: electron barrier 4.31 eV, hole barrier 2.36 eV, dipole +1.90 eV and work of separation 0.54 J/m², with a bare work function of 4.52 eV for CuAl₂ and Al–O nearest across (its joined cell's furthest atom, of Al, moved 0.78 Å)"], "bonding": "shortest distance across 1.81 Å (Al–O, the film's atom first); contacts within 1.17 times their covalent radii and 0.7 Å of both atoms' shortest: Al–O 2.5 per nm² at 1.81–1.82 Å, Al–Li 3.7 per nm² at 2.48–2.72 Å, Cu–Li 13.5 per nm² at 2.61–3.03 Å", "structure": {"cell_A": [[9.683, 0.0, 0.0], [-4.842, 8.386, 0.0], [0.0, 0.0, 44.8]], "symbols": "Li O Li Li O Li Li O Li Li O Li Li O Li Li O Li Li O Li Li O Li Li O Li Li O Li Li O Li Li O Li Li O Li Li O Li Li O Li Li O Li Li O Li Li O Li Li O Li Li O Li Li O Li Li O Li Li O Li Li O Li Li O Li Li O Li Li O Li Li O Li Li O Li Li O Li Li O Li Li O Li Li O Li Li O Li Li O Li Li O Li Li O Li Li O Li Li O Li Li O Li Li O Li Li O Li Li O Li Li O Li Li O Li Li O Li Li O Li Li O Li Li O Li Li O Li Li O Li Li O Li Li O Li Li O Li Li O Li Li O Li Li O Li Li O Li Li O Li Li O Li Li O Li Li O Li Li O Li Al Al Al Cu Cu Al Al Al Al Cu Cu Al Al Al Al Cu Cu Al Al Al Al Cu Cu Al Al Al Al Cu Cu Al Al Al Al Cu Cu Al Al Al Al Cu Cu Al Al Al Al Cu Cu Al Al Al Al Cu Cu Al Al Al Al Cu Cu Al Al Al Al Cu Cu Al Al Al Al Cu Cu Al", "substrate_atoms": 189, "positions_from_the_learned_potential_A": [[0.0, 1.86, 7.29], [-1.61, 2.79, 7.91], [1.62, 0.93, 8.57], [8.07, 2.79, 9.88], [1.62, 0.93, 10.54], [0.0, 1.86, 11.19], [1.61, 0.93, 12.49], [-0.0, 1.86, 13.15], [-1.61, 2.8, 13.81], [-0.0, 1.86, 15.13], [-1.61, 2.8, 15.79], [1.61, 0.93, 16.44], [-1.61, 2.8, 17.76], [1.61, 0.93, 18.42], [-0.0, 1.86, 19.08], [1.59, 0.95, 20.38], [-0.0, 1.86, 21.04], [-1.6, 2.81, 21.72], [-0.0, 1.84, 23.06], [4.85, 8.36, 23.66], [1.7, 0.93, 24.36], [-1.61, 4.66, 7.29], [-3.23, 5.59, 7.91], [0.0, 3.73, 8.57], [6.46, 5.59, 9.88], [0.0, 3.73, 10.54], [-1.61, 4.66, 11.19], [-0.0, 3.73, 12.49], [-1.61, 4.66, 13.15], [-3.23, 5.59, 13.81], [-1.61, 4.66, 15.13], [-3.23, 5.59, 15.79], [-0.0, 3.73, 16.44], [-3.23, 5.59, 17.76], [-0.0, 3.73, 18.42], [-1.61, 4.66, 19.08], [-0.0, 3.72, 20.38], [-1.64, 4.66, 21.07], [6.45, 5.57, 21.59], [-1.61, 4.64, 23.16], [8.06, 2.76, 23.66], [-0.0, 3.68, 24.45], [-3.23, 7.45, 7.29], [-4.84, 8.38, 7.91], [-1.61, 6.52, 8.57], [4.84, 8.38, 9.88], [-1.61, 6.52, 10.54], [-3.23, 7.45, 11.19], [-1.61, 6.52, 12.49], [-3.23, 7.45, 13.15], [4.84, 8.39, 13.81], [-3.23, 7.45, 15.13], [-4.84, 8.39, 15.79], [-1.61, 6.52, 16.44], [-4.84, 8.39, 17.76], [-1.61, 6.52, 18.42], [-3.23, 7.45, 19.08], [-1.59, 6.52, 20.37], [-3.24, 7.42, 21.06], [4.83, 8.39, 21.71], [-3.21, 7.5, 23.04], [-3.06, 5.67, 24.24], [-1.34, 6.76, 24.27], [3.23, 1.86, 7.29], [1.62, 2.79, 7.91], [4.85, 0.93, 8.57], [1.61, 2.79, 9.88], [4.85, 0.93, 10.54], [3.23, 1.86, 11.19], [4.84, 0.93, 12.49], [3.23, 1.86, 13.15], [1.61, 2.8, 13.81], [3.23, 1.86, 15.13], [1.61, 2.8, 15.79], [4.84, 0.93, 16.44], [1.61, 2.8, 17.76], [4.84, 0.93, 18.42], [3.23, 1.86, 19.08], [4.85, 0.96, 20.36], [3.23, 1.88, 21.01], [1.59, 2.81, 21.71], [3.21, 1.84, 22.9], [3.25, 0.02, 23.5], [4.82, 0.88, 24.18], [1.62, 4.66, 7.29], [0.0, 5.59, 7.91], [3.23, 3.73, 8.57], [0.0, 5.59, 9.88], [3.23, 3.73, 10.54], [1.61, 4.66, 11.19], [3.23, 3.73, 12.49], [1.61, 4.66, 13.15], [0.0, 5.59, 13.81], [1.61, 4.66, 15.13], [0.0, 5.59, 15.79], [3.23, 3.73, 16.44], [0.0, 5.59, 17.76], [3.23, 3.73, 18.42], [1.61, 4.66, 19.08], [3.22, 3.7, 20.38], [1.64, 4.67, 21.07], [0.0, 5.55, 21.7], [1.61, 4.64, 23.17], [1.62, 2.76, 23.64], [3.18, 3.21, 24.63], [0.0, 7.45, 7.29], [-1.61, 8.38, 7.91], [1.62, 6.52, 8.57], [-1.61, 8.38, 9.88], [1.62, 6.52, 10.54], [0.0, 7.45, 11.19], [1.61, 6.52, 12.49], [-0.0, 7.45, 13.15], [-1.61, 8.39, 13.81], [-0.0, 7.45, 15.13], [-1.61, 8.39, 15.79], [1.61, 6.52, 16.44], [-1.61, 8.39, 17.76], [1.61, 6.52, 18.42], [-0.0, 7.45, 19.08], [1.59, 6.52, 20.37], [0.0, 7.45, 20.96], [3.21, 0.01, 21.6], [0.01, 7.51, 22.8], [0.0, 5.63, 23.59], [1.28, 6.78, 24.37], [6.46, 1.86, 7.29], [4.84, 2.79, 7.91], [8.07, 0.93, 8.57], [4.84, 2.79, 9.88], [8.07, 0.93, 10.54], [6.46, 1.86, 11.19], [8.07, 0.93, 12.49], [6.46, 1.86, 13.15], [4.84, 2.8, 13.81], [6.46, 1.86, 15.13], [4.84, 2.8, 15.79], [8.07, 0.93, 16.44], [4.84, 2.8, 17.76], [8.07, 0.93, 18.42], [6.46, 1.86, 19.08], [8.08, 0.95, 20.38], [6.46, 1.87, 21.02], [4.85, 2.84, 21.73], [6.47, 1.83, 22.93], [6.42, 0.01, 23.53], [8.0, 0.92, 24.39], [4.84, 4.66, 7.29], [3.23, 5.59, 7.91], [6.46, 3.73, 8.57], [3.23, 5.59, 9.88], [6.46, 3.73, 10.54], [4.84, 4.66, 11.19], [6.46, 3.73, 12.49], [4.84, 4.66, 13.15], [3.23, 5.59, 13.81], [4.84, 4.66, 15.13], [3.23, 5.59, 15.79], [6.46, 3.73, 16.44], [3.23, 5.59, 17.76], [6.46, 3.73, 18.42], [4.84, 4.66, 19.08], [6.47, 3.7, 20.38], [4.84, 4.69, 21.13], [3.22, 5.58, 21.58], [4.8, 4.63, 23.39], [4.83, 2.75, 23.68], [6.48, 3.23, 24.6], [3.23, 7.45, 7.29], [1.62, 8.38, 7.91], [4.85, 6.52, 8.57], [1.61, 8.38, 9.88], [4.85, 6.52, 10.54], [3.23, 7.45, 11.19], [4.84, 6.52, 12.49], [3.23, 7.45, 13.15], [1.61, 8.39, 13.81], [3.23, 7.45, 15.13], [1.61, 8.39, 15.79], [4.84, 6.52, 16.44], [1.61, 8.39, 17.76], [4.84, 6.52, 18.42], [3.23, 7.45, 19.08], [4.84, 6.55, 20.38], [3.23, 7.42, 21.07], [6.48, 0.0, 21.62], [3.2, 7.48, 23.08], [3.11, 5.61, 24.24], [4.88, 6.85, 24.72], [1.23, 2.13, 37.51], [8.54, 0.76, 37.51], [-1.16, 3.54, 36.24], [2.47, 1.44, 35.38], [1.26, 3.54, 35.38], [0.05, 1.44, 34.67], [0.01, 4.21, 33.28], [7.36, 2.87, 33.28], [0.06, 1.44, 31.95], [1.24, 3.55, 31.18], [2.47, 1.44, 31.19], [-1.16, 3.56, 30.32], [1.28, 2.17, 29.1], [8.6, 0.76, 29.15], [-1.19, 3.7, 27.54], [7.32, 1.44, 27.07], [6.08, 3.56, 27.14], [0.06, 1.44, 26.75], [6.07, 2.13, 37.51], [3.7, 0.76, 37.51], [3.68, 3.54, 36.24], [7.31, 1.44, 35.38], [6.1, 3.54, 35.38], [4.89, 1.44, 34.67], [4.85, 4.21, 33.28], [2.52, 2.87, 33.28], [4.9, 1.44, 31.95], [6.11, 3.54, 31.21], [7.32, 1.44, 31.18], [3.68, 3.56, 30.44], [6.04, 2.1, 29.19], [3.66, 0.7, 29.11], [3.59, 3.64, 27.74], [2.49, 1.44, 27.0], [1.29, 3.57, 26.89], [4.91, 1.46, 26.85], [-1.19, 6.32, 37.51], [6.12, 4.95, 37.51], [-3.58, 7.73, 36.24], [0.05, 5.64, 35.38], [-1.16, 7.73, 35.38], [-2.37, 5.64, 34.67], [2.43, 0.02, 33.28], [4.94, 7.06, 33.28], [-2.37, 5.63, 31.95], [-1.14, 7.72, 31.18], [0.05, 5.63, 31.17], [-3.57, 7.71, 30.4], [-1.11, 6.33, 28.99], [6.2, 5.0, 29.16], [-3.46, 7.63, 27.66], [4.9, 5.63, 27.15], [3.72, 7.71, 27.04], [-2.62, 5.57, 26.0], [3.65, 6.32, 37.51], [1.28, 4.95, 37.51], [1.26, 7.73, 36.24], [4.89, 5.64, 35.38], [3.68, 7.73, 35.38], [2.47, 5.64, 34.67], [7.27, 0.02, 33.28], [0.1, 7.06, 33.28], [2.48, 5.63, 31.95], [3.68, 7.73, 31.2], [4.89, 5.64, 31.22], [1.27, 7.7, 30.31], [3.59, 6.29, 29.14], [1.23, 4.94, 29.01], [1.33, 7.54, 27.51], [0.05, 5.62, 26.67], [-1.15, 7.69, 26.85], [2.72, 5.56, 25.99]], "relaxed_positions_A": [[0.0, 1.86, 7.29], [-1.61, 2.79, 7.91], [1.62, 0.93, 8.57], [8.07, 2.79, 9.88], [1.62, 0.93, 10.54], [0.0, 1.86, 11.19], [1.61, 0.93, 12.49], [0.0, 1.86, 13.15], [-1.61, 2.8, 13.81], [0.0, 1.86, 15.13], [-1.61, 2.8, 15.79], [1.61, 0.93, 16.44], [-1.61, 2.8, 17.76], [1.61, 0.93, 18.42], [0.0, 1.86, 19.08], [1.6, 0.95, 20.4], [-0.0, 1.86, 21.04], [-1.59, 2.82, 21.74], [0.01, 1.84, 23.07], [4.86, 8.36, 23.67], [1.7, 0.93, 24.39], [-1.61, 4.66, 7.29], [-3.23, 5.59, 7.91], [0.0, 3.73, 8.57], [6.46, 5.59, 9.88], [0.0, 3.73, 10.54], [-1.61, 4.66, 11.19], [0.0, 3.73, 12.49], [-1.61, 4.66, 13.15], [-3.23, 5.59, 13.81], [-1.61, 4.66, 15.13], [-3.23, 5.59, 15.79], [0.0, 3.73, 16.44], [-3.23, 5.59, 17.76], [0.0, 3.73, 18.42], [-1.61, 4.66, 19.08], [-0.0, 3.72, 20.4], [-1.64, 4.66, 21.08], [6.44, 5.56, 21.6], [-1.61, 4.65, 23.22], [8.07, 2.76, 23.68], [0.01, 3.66, 24.52], [-3.23, 7.45, 7.29], [-4.84, 8.38, 7.91], [-1.61, 6.52, 8.57], [4.84, 8.38, 9.88], [-1.61, 6.52, 10.54], [-3.23, 7.45, 11.19], [-1.61, 6.52, 12.49], [-3.23, 7.45, 13.15], [4.84, 8.39, 13.81], [-3.23, 7.45, 15.13], [-4.84, 8.39, 15.79], [-1.61, 6.52, 16.44], [-4.84, 8.39, 17.76], [-1.61, 6.52, 18.42], [-3.23, 7.45, 19.08], [-1.59, 6.51, 20.39], [-3.23, 7.42, 21.06], [4.84, 8.38, 21.74], [-3.2, 7.48, 23.08], [-3.06, 5.68, 24.33], [-1.32, 6.77, 24.36], [3.23, 1.86, 7.29], [1.62, 2.79, 7.91], [4.85, 0.93, 8.57], [1.61, 2.79, 9.88], [4.85, 0.93, 10.54], [3.23, 1.86, 11.19], [4.84, 0.93, 12.49], [3.23, 1.86, 13.15], [1.61, 2.8, 13.81], [3.23, 1.86, 15.13], [1.61, 2.8, 15.79], [4.84, 0.93, 16.44], [1.61, 2.8, 17.76], [4.84, 0.93, 18.42], [3.23, 1.86, 19.08], [4.85, 0.97, 20.4], [3.23, 1.88, 21.01], [1.6, 2.83, 21.73], [3.22, 1.86, 22.93], [3.26, 0.02, 23.52], [4.83, 0.87, 24.21], [1.62, 4.66, 7.29], [0.0, 5.59, 7.91], [3.23, 3.73, 8.57], [0.0, 5.59, 9.88], [3.23, 3.73, 10.54], [1.61, 4.66, 11.19], [3.23, 3.73, 12.49], [1.61, 4.66, 13.15], [0.0, 5.59, 13.81], [1.61, 4.66, 15.13], [0.0, 5.59, 15.79], [3.23, 3.73, 16.44], [0.0, 5.59, 17.76], [3.23, 3.73, 18.42], [1.61, 4.66, 19.08], [3.22, 3.69, 20.39], [1.64, 4.66, 21.07], [0.01, 5.53, 21.73], [1.63, 4.65, 23.23], [1.63, 2.76, 23.65], [3.15, 3.19, 24.72], [0.0, 7.45, 7.29], [-1.61, 8.38, 7.91], [1.62, 6.52, 8.57], [-1.61, 8.38, 9.88], [1.62, 6.52, 10.54], [0.0, 7.45, 11.19], [1.61, 6.52, 12.49], [0.0, 7.45, 13.15], [-1.61, 8.39, 13.81], [0.0, 7.45, 15.13], [-1.61, 8.39, 15.79], [1.61, 6.52, 16.44], [-1.61, 8.39, 17.76], [1.61, 6.52, 18.42], [0.0, 7.45, 19.08], [1.59, 6.51, 20.39], [0.01, 7.46, 20.97], [3.21, 0.01, 21.63], [0.01, 7.49, 22.82], [0.01, 5.64, 23.61], [1.3, 6.77, 24.42], [6.46, 1.86, 7.29], [4.84, 2.79, 7.91], [8.07, 0.93, 8.57], [4.84, 2.79, 9.88], [8.07, 0.93, 10.54], [6.46, 1.86, 11.19], [8.07, 0.93, 12.49], [6.46, 1.86, 13.15], [4.84, 2.8, 13.81], [6.46, 1.86, 15.13], [4.84, 2.8, 15.79], [8.07, 0.93, 16.44], [4.84, 2.8, 17.76], [8.07, 0.93, 18.42], [6.46, 1.86, 19.08], [8.09, 0.95, 20.4], [6.46, 1.88, 21.03], [4.85, 2.9, 21.78], [6.47, 1.84, 22.95], [6.43, 0.01, 23.56], [8.01, 0.91, 24.43], [4.84, 4.66, 7.29], [3.23, 5.59, 7.91], [6.46, 3.73, 8.57], [3.23, 5.59, 9.88], [6.46, 3.73, 10.54], [4.84, 4.66, 11.19], [6.46, 3.73, 12.49], [4.84, 4.66, 13.15], [3.23, 5.59, 13.81], [4.84, 4.66, 15.13], [3.23, 5.59, 15.79], [6.46, 3.73, 16.44], [3.23, 5.59, 17.76], [6.46, 3.73, 18.42], [4.84, 4.66, 19.08], [6.46, 3.69, 20.39], [4.84, 4.69, 21.08], [3.25, 5.56, 21.6], [4.83, 4.66, 23.68], [4.84, 2.76, 23.73], [6.52, 3.21, 24.68], [3.23, 7.45, 7.29], [1.62, 8.38, 7.91], [4.85, 6.52, 8.57], [1.61, 8.38, 9.88], [4.85, 6.52, 10.54], [3.23, 7.45, 11.19], [4.84, 6.52, 12.49], [3.23, 7.45, 13.15], [1.61, 8.39, 13.81], [3.23, 7.45, 15.13], [1.61, 8.39, 15.79], [4.84, 6.52, 16.44], [1.61, 8.39, 17.76], [4.84, 6.52, 18.42], [3.23, 7.45, 19.08], [4.84, 6.55, 20.39], [3.24, 7.42, 21.07], [6.49, 0.0, 21.65], [3.21, 7.46, 23.12], [3.09, 5.62, 24.33], [4.88, 6.93, 24.84], [1.21, 2.12, 37.66], [8.52, 0.75, 37.66], [-1.18, 3.53, 36.39], [2.45, 1.43, 35.52], [1.24, 3.53, 35.52], [0.03, 1.43, 34.81], [-0.01, 4.21, 33.42], [7.34, 2.86, 33.42], [0.04, 1.43, 32.1], [1.23, 3.53, 31.32], [2.45, 1.43, 31.31], [-1.17, 3.55, 30.49], [1.24, 2.16, 29.21], [8.56, 0.76, 29.25], [-1.2, 3.66, 27.66], [7.3, 1.44, 27.16], [6.07, 3.55, 27.22], [0.04, 1.43, 26.79], [6.05, 2.12, 37.66], [3.68, 0.75, 37.66], [3.66, 3.53, 36.39], [7.29, 1.43, 35.52], [6.09, 3.53, 35.52], [4.87, 1.43, 34.81], [4.83, 4.21, 33.42], [2.5, 2.86, 33.42], [4.88, 1.43, 32.1], [6.09, 3.53, 31.34], [7.3, 1.43, 31.32], [3.66, 3.54, 30.59], [6.04, 2.1, 29.28], [3.66, 0.7, 29.21], [3.6, 3.6, 27.85], [2.46, 1.43, 27.11], [1.28, 3.57, 27.03], [4.88, 1.45, 26.87], [-1.21, 6.31, 37.66], [6.1, 4.94, 37.66], [-3.6, 7.72, 36.39], [0.03, 5.63, 35.52], [-1.18, 7.72, 35.52], [-2.39, 5.63, 34.81], [2.41, 0.01, 33.42], [4.92, 7.05, 33.42], [-2.38, 5.63, 32.1], [-1.16, 7.72, 31.32], [0.04, 5.63, 31.31], [-3.59, 7.71, 30.56], [-1.15, 6.29, 29.12], [6.16, 4.99, 29.27], [-3.53, 7.65, 27.79], [4.87, 5.62, 27.25], [3.68, 7.7, 27.15], [-2.63, 5.58, 26.1], [3.63, 6.31, 37.66], [1.26, 4.94, 37.66], [1.24, 7.72, 36.39], [4.87, 5.63, 35.52], [3.66, 7.72, 35.52], [2.45, 5.63, 34.81], [7.26, 0.01, 33.42], [0.08, 7.05, 33.42], [2.46, 5.63, 32.1], [3.66, 7.72, 31.34], [4.88, 5.63, 31.35], [1.25, 7.7, 30.48], [3.59, 6.28, 29.25], [1.23, 4.96, 29.13], [1.29, 7.57, 27.63], [0.03, 5.62, 26.82], [-1.19, 7.67, 26.99], [2.7, 5.56, 26.1]], "largest_force_eV_per_A": 0.075}, "run_times": ["structure search with the learned potential PET-MAD and D3 (261 atoms): 320 s on 16 vCPUs (Intel Xeon).", "r²SCAN+rVV10 potentials and edges of a bulk crystal in our DFT code (3 atoms): 4 s on 16 vCPUs (AMD EPYC).", "HSE06 band edges of a bulk crystal in our DFT code (3 atoms): 4 s on 16 vCPUs (AMD EPYC).", "r²SCAN+rVV10 relaxation of a slab in our DFT code, 5 runs (72 to 261 atoms): 34 to 620 s each on 16 vCPUs (AMD EPYC, Intel Xeon).", "r²SCAN+rVV10 single point of a slab in our DFT code, 5 runs (72 to 261 atoms): 44 to 737 s each on 16 vCPUs (AMD EPYC, Intel Xeon)."]}